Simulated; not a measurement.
{"material": "P-4m2 AlInP₂(112) [zincblende (110)] on Pnma LaAsTe(001)", "family": "junctions of semiconductors and insulators", "design": {"substrate": "LaAsTe", "film": "AlInP2", "fit": 1}, "method": "One abrupt interface between two stoichiometric slabs in vacuum, at 0 K, with the film strained to the substrate. Indices are on the axes of each space group's standard setting. Each crystal was relaxed beforehand in r²SCAN+rVV10 in VASP. The learned potential PET-MAD ranked its faces and endings, and with D3 chose the arrangement, and but for magnetic metals and some other magnets set the film's thinning and inner displacements and each slab's far face, which DFT holds as they are. r²SCAN+rVV10 in our DFT code (PAW, 480 eV, dipole correction) relaxed up to 6 Å on each side of the interface, and the same atoms of each slab alone, for up to three pairs of endings. The values are those of the pair with the highest work of separation less the cost of its two cuts, which is the potential's less what the bare slabs gain in DFT. Band edges are those of the unstrained bulk crystals in HSE06, plus any spin–orbit shift from r²SCAN in VASP, lined up by the atoms' potentials in each slab's middle, and followed to the interface along any field there.", "check_against_measurements": {"summary": "The valence offsets were compared with published measurements on 103 pairs, whatever face was measured, and the conduction offsets on 40, many of them derived from measured gaps. They were 0.91 and 0.93 eV off (root mean square). Half of the valence offsets were within 0.38 eV, but 19 missed by over 1 eV, and the worst by 3.9 eV. Sorted afterwards, those with a face that is said to be made neutral by a partly filled plane, or with a warning of a field, did no better than predicting no change, and those with a gap of over 6 eV were about 1.2 eV off. The work and the dipole are unchecked. About a fifth of the library was added after this comparison: most of its magnets, ordered alloys and semimetals, every crystal of over 24 atoms, and those with Pr, Nd or a noble gas.", "properties": {"valence offset": {"bar": "missed, with a mean error in a change of 0.92 eV, against a bar of 0.35 and 1.76 for predicting no change", "least_change_taken_as_resolved": "0.95 eV"}, "conduction offset": {"bar": "missed, with a mean error in a change of 0.70 eV, against a bar of 0.35 and 1.42 for predicting no change", "least_change_taken_as_resolved": "0.95 eV"}}}, "warnings": ["Spin–orbit coupling may close or invert LaAsTe's gap, which these edges don't allow for, so they may be out by a few tenths of an eV.", "AlInP₂ is a small ordered cell, which stands for a crystal whose mixed atoms are usually disordered. Its gap and band edges may differ from a random one's by a few tenths of an eV.", "Nothing tests how far the two crystals would react in time, or whether this interface could be grown. Other faces, endings or oxygen contents can give very different values."], "substrate": {"formula": "LaAsTe", "space_group": "Pnma", "lattice_lengths_A": [7.898, 4.183, 10.36], "face": "(001)", "cells_in_the_ending": 1, "outer_planes_before_relaxing": "LaTe, As at 1.2 Å, As at 2.0 Å", "on_the_relaxed_bare_face": "each element's outermost atom lies at a depth of 0.0 Å for Te, 0.5 Å for La and 1.2 Å for As", "hse06_gap_eV": 0.46, "r2scan_rvv10_gap_without_spin_orbit_coupling_eV": 0.27, "spin_orbit_coupling_included": true, "bare_ionisation_energy_eV": 4.18, "bare_electron_affinity_eV": 3.73}, "film": {"formula": "AlInP2", "space_group": "P-4m2", "lattice_lengths_A": [4.0, 4.0, 5.688], "face": "(112)", "cells_in_the_ending": 1, "outer_planes_before_relaxing": "AlInP₂, AlInP₂ at 2.1 Å", "on_the_relaxed_bare_face": "each element's outermost atom lies at a depth of 0.0 Å for P, 0.7 Å for In and 0.8 Å for Al", "note": "The lattice lengths are the unstrained crystal's, and the bare levels the strained film's.", "hse06_gap_eV": 2.19, "r2scan_rvv10_gap_without_spin_orbit_coupling_eV": 1.84, "spin_orbit_coupling_included": true, "bare_ionisation_energy_eV": 5.78, "bare_electron_affinity_eV": 3.59}, "fit": "3 cells of AlInP₂(112) on 4 of LaAsTe(001), with [11-1] along [100], in 132.2 Å² and 228 atoms; the film is strained by −1.4% and −1.5% in the plane and +1.1% along its normal", "values": {"valence_offset_eV": -0.98, "conduction_offset_eV": 0.75, "work_of_separation_J_per_m2": 0.72, "shortest_distance_across_A": 2.8, "interface_dipole_eV": 0.62, "alignment": "straddling (type I), with the lower conduction edge in LaAsTe and the higher valence edge in LaAsTe"}, "standard_errors": {}, "definitions": {"valence_offset_eV": "The film's valence edge less the substrate's.", "conduction_offset_eV": "The film's conduction edge less the substrate's.", "work_of_separation_J_per_m2": "The energy to part the interface into two relaxed slabs, with the film still strained.", "shortest_distance_across_A": "The shortest distance between an atom of the substrate and one of the film.", "interface_dipole_eV": "How far joining raises the film's levels against the substrate's, from where a common vacuum level puts them."}, "search": ["the learned potential PET-MAD, with D3's dispersion, relaxed 32 placings, and has a work of separation of 0.71 J/m² for this one", "LaAsTe ends, before relaxing and in one cell of its face, in LaTe, As at 1.2 Å, As at 2.0 Å", "AlInP₂ ends, before relaxing and in one cell of its face, in AlInP₂, AlInP₂ at 2.1 Å", "AlInP₂'s indices are on its ordered cell's axes, and its (112) is the (110) face of its parent zincblende"], "other_endings": [], "bonding": "shortest distance across 2.80 Å (In–Te, the film's atom first); contacts within 1.17 times their covalent radii and 0.7 Å of both atoms' shortest: In–Te 3.0 per nm² at 2.80–3.23 Å, P–La 4.5 per nm² at 2.94–3.47 Å, Al–La 1.5 per nm² at 3.58–3.60 Å", "structure": {"cell_A": [[0.0, 7.898, 0.0], [-16.734, 0.0, 0.0], [0.0, 0.0, 57.6]], "symbols": "La Te As As Te La La Te As As Te La La Te As As Te La La Te As As Te La La Te As As Te La La Te As As Te La La Te As As Te La La Te As As Te La La Te As As Te La La Te As As Te La La Te As As Te La La Te As As Te La La Te As As Te La La Te As As Te La La Te As As Te La La Te As As Te La La Te As As Te La La Te As As Te La La Te As As Te La La Te As As Te La P In Al P P In Al P P In Al P P In Al P P In Al P P In Al P P In Al P P In Al P P In Al P P In Al P P In Al P P In Al P P In Al P P In Al P P In Al P P In Al P P In Al P P In Al P P In Al P P In Al P P In Al P P In Al P P In Al P P In Al P P In Al P P In Al P P In Al P", "substrate_atoms": 120, "positions_from_the_learned_potential_A": [[-9.4, 5.45, 7.82], [-11.5, 3.26, 7.23], [-9.41, 0.6, 8.45], [-11.5, 7.23, 9.37], [-9.41, 4.53, 10.76], [-11.5, 2.13, 10.52], [-11.5, 6.13, 12.58], [-9.41, 0.73, 12.63], [-11.5, 3.25, 13.79], [-9.41, 4.65, 14.59], [-11.5, 7.17, 15.75], [-9.41, 1.76, 15.81], [-9.41, 5.71, 17.76], [-11.5, 3.22, 17.81], [-9.41, 0.7, 18.97], [-11.5, 7.2, 19.77], [-9.41, 4.68, 20.93], [-11.5, 2.18, 20.99], [-11.5, 6.13, 22.94], [-9.41, 0.73, 22.99], [-11.5, 3.25, 24.15], [-9.41, 4.65, 24.95], [-11.5, 7.17, 26.11], [-9.41, 1.76, 26.17], [-9.41, 5.71, 28.06], [-11.51, 3.24, 28.09], [-9.38, 0.65, 29.3], [-11.52, 7.23, 30.15], [-9.31, 4.66, 31.01], [-11.36, 2.21, 31.15], [-5.22, 5.45, 7.82], [-7.32, 3.26, 7.23], [-5.23, 0.6, 8.45], [-7.32, 7.23, 9.37], [-5.23, 4.53, 10.76], [-7.32, 2.13, 10.52], [-7.32, 6.13, 12.58], [-5.23, 0.73, 12.63], [-7.32, 3.25, 13.79], [-5.23, 4.65, 14.59], [-7.32, 7.17, 15.75], [-5.23, 1.76, 15.81], [-5.23, 5.71, 17.76], [-7.32, 3.22, 17.81], [-5.23, 0.7, 18.97], [-7.32, 7.2, 19.77], [-5.23, 4.68, 20.93], [-7.32, 2.18, 20.99], [-7.32, 6.13, 22.94], [-5.23, 0.73, 22.99], [-7.32, 3.25, 24.15], [-5.23, 4.65, 24.95], [-7.32, 7.17, 26.11], [-5.23, 1.76, 26.17], [-5.24, 5.72, 28.12], [-7.32, 3.18, 28.15], [-5.26, 0.65, 29.37], [-7.34, 7.21, 30.15], [-5.5, 4.42, 31.13], [-7.59, 2.04, 31.4], [-1.04, 5.45, 7.82], [-3.14, 3.26, 7.23], [-1.05, 0.6, 8.45], [-3.14, 7.23, 9.37], [-1.04, 4.53, 10.76], [-3.14, 2.13, 10.52], [-3.14, 6.13, 12.58], [-1.05, 0.73, 12.63], [-3.14, 3.25, 13.79], [-1.05, 4.65, 14.59], [-3.14, 7.17, 15.75], [-1.05, 1.76, 15.81], [-1.05, 5.71, 17.76], [-3.14, 3.22, 17.81], [-1.05, 0.7, 18.97], [-3.14, 7.2, 19.77], [-1.05, 4.68, 20.93], [-3.14, 2.18, 20.99], [-3.14, 6.13, 22.94], [-1.05, 0.73, 22.99], [-3.14, 3.25, 24.15], [-1.05, 4.65, 24.95], [-3.14, 7.17, 26.11], [-1.05, 1.76, 26.17], [-1.05, 5.71, 28.17], [-3.14, 3.22, 28.19], [-1.07, 0.64, 29.38], [-3.16, 7.16, 30.13], [-1.17, 4.47, 31.37], [-3.3, 2.02, 31.37], [-13.59, 5.45, 7.82], [-15.69, 3.26, 7.23], [-13.6, 0.6, 8.45], [-15.69, 7.23, 9.37], [-13.6, 4.53, 10.76], [-15.69, 2.13, 10.52], [-15.69, 6.13, 12.58], [-13.6, 0.73, 12.63], [-15.69, 3.25, 13.79], [-13.6, 4.65, 14.59], [-15.69, 7.17, 15.75], [-13.6, 1.76, 15.81], [-13.6, 5.71, 17.76], [-15.69, 3.22, 17.81], [-13.6, 0.7, 18.97], [-15.69, 7.2, 19.77], [-13.6, 4.68, 20.93], [-15.69, 2.18, 20.99], [-15.69, 6.13, 22.94], [-13.6, 0.73, 22.99], [-15.69, 3.25, 24.15], [-13.6, 4.65, 24.95], [-15.69, 7.17, 26.11], [-13.6, 1.76, 26.17], [-13.58, 5.72, 28.2], [-15.67, 3.25, 28.17], [-13.59, 0.66, 29.35], [-15.71, 7.22, 30.14], [-13.39, 4.68, 31.52], [-15.58, 2.15, 31.29], [-9.85, 3.19, 50.37], [-5.38, 5.29, 49.66], [-10.91, 1.28, 49.62], [-9.65, 7.33, 50.19], [-7.11, 1.22, 48.11], [-8.56, 3.27, 48.15], [-8.53, 7.24, 48.1], [-7.14, 5.34, 47.91], [-9.9, 7.15, 46.13], [-5.74, 1.33, 45.98], [-5.73, 5.26, 45.99], [-9.87, 3.38, 45.95], [-7.13, 5.18, 44.09], [-8.56, 7.24, 43.99], [-8.54, 3.29, 43.99], [-7.13, 1.4, 43.89], [-9.92, 3.21, 42.06], [-5.77, 5.27, 41.96], [-5.75, 1.32, 41.96], [-9.92, 7.33, 41.87], [-7.13, 1.25, 40.03], [-8.56, 3.31, 39.94], [-8.54, 7.26, 39.94], [-7.13, 5.37, 39.84], [-9.85, 7.16, 37.94], [-5.79, 1.32, 37.93], [-5.82, 5.32, 37.85], [-9.9, 3.43, 37.79], [-7.09, 5.23, 35.78], [-8.66, 7.21, 35.64], [-8.56, 3.37, 35.81], [-7.23, 1.42, 35.8], [-9.84, 3.04, 33.83], [-5.45, 5.34, 33.77], [-5.29, 1.44, 34.55], [-10.03, 7.43, 33.43], [-15.43, 3.19, 50.37], [-10.96, 5.29, 49.66], [-16.48, 1.28, 49.62], [-15.22, 7.33, 50.19], [-12.69, 1.22, 48.11], [-14.14, 3.27, 48.15], [-14.1, 7.24, 48.1], [-12.72, 5.34, 47.91], [-15.48, 7.15, 46.13], [-11.32, 1.33, 45.98], [-11.31, 5.26, 45.99], [-15.45, 3.38, 45.95], [-12.71, 5.18, 44.09], [-14.14, 7.24, 43.99], [-14.11, 3.29, 43.99], [-12.71, 1.4, 43.89], [-15.5, 3.21, 42.06], [-11.35, 5.27, 41.96], [-11.32, 1.32, 41.96], [-15.49, 7.33, 41.87], [-12.71, 1.25, 40.03], [-14.14, 3.31, 39.94], [-14.11, 7.26, 39.94], [-12.71, 5.37, 39.84], [-15.43, 7.15, 37.99], [-11.27, 1.32, 37.99], [-11.34, 5.32, 37.87], [-15.48, 3.43, 37.84], [-12.6, 5.22, 35.84], [-14.18, 7.18, 35.75], [-14.04, 3.39, 35.95], [-12.81, 1.39, 35.99], [-15.37, 3.18, 34.05], [-11.3, 5.2, 33.53], [-11.05, 1.23, 34.55], [-15.52, 7.48, 33.58], [-4.27, 3.19, 50.37], [-16.54, 5.29, 49.66], [-5.33, 1.28, 49.62], [-4.07, 7.33, 50.19], [-1.53, 1.22, 48.11], [-2.98, 3.27, 48.15], [-2.95, 7.24, 48.1], [-1.57, 5.34, 47.91], [-4.32, 7.15, 46.13], [-0.17, 1.33, 45.98], [-0.15, 5.26, 45.99], [-4.3, 3.38, 45.95], [-1.55, 5.18, 44.09], [-2.98, 7.24, 43.99], [-2.96, 3.29, 43.99], [-1.55, 1.4, 43.89], [-4.34, 3.21, 42.06], [-0.19, 5.27, 41.96], [-0.17, 1.32, 41.96], [-4.34, 7.33, 41.87], [-1.55, 1.25, 40.03], [-2.98, 3.31, 39.94], [-2.96, 7.26, 39.94], [-1.55, 5.37, 39.84], [-4.36, 7.16, 37.99], [-0.09, 1.31, 38.02], [-0.16, 5.32, 37.92], [-4.4, 3.43, 37.86], [-1.47, 5.26, 35.95], [-3.01, 7.24, 35.83], [-2.87, 3.39, 36.06], [-1.63, 1.42, 36.04], [-4.02, 3.26, 34.06], [-0.06, 5.28, 33.81], [-16.59, 1.32, 34.61], [-4.25, 7.56, 33.59]], "relaxed_positions_A": [[-9.4, 5.45, 7.82], [-11.5, 3.26, 7.23], [-9.41, 0.6, 8.45], [-11.5, 7.23, 9.37], [-9.41, 4.53, 10.76], [-11.5, 2.13, 10.52], [-11.5, 6.13, 12.58], [-9.41, 0.73, 12.63], [-11.5, 3.25, 13.79], [-9.41, 4.65, 14.59], [-11.5, 7.17, 15.75], [-9.41, 1.76, 15.81], [-9.41, 5.71, 17.76], [-11.5, 3.22, 17.81], [-9.41, 0.7, 18.97], [-11.5, 7.2, 19.77], [-9.41, 4.68, 20.93], [-11.5, 2.18, 20.99], [-11.5, 6.13, 22.94], [-9.41, 0.73, 22.99], [-11.5, 3.25, 24.15], [-9.41, 4.65, 24.95], [-11.5, 7.17, 26.11], [-9.41, 1.76, 26.17], [-9.41, 5.7, 28.04], [-11.51, 3.23, 28.12], [-9.4, 0.67, 29.26], [-11.49, 7.2, 30.13], [-9.35, 4.71, 31.03], [-11.38, 2.22, 31.18], [-5.22, 5.45, 7.82], [-7.32, 3.26, 7.23], [-5.23, 0.6, 8.45], [-7.32, 7.23, 9.37], [-5.23, 4.53, 10.76], [-7.32, 2.13, 10.52], [-7.32, 6.13, 12.58], [-5.23, 0.73, 12.63], [-7.32, 3.25, 13.79], [-5.23, 4.65, 14.59], [-7.32, 7.17, 15.75], [-5.23, 1.76, 15.81], [-5.23, 5.71, 17.76], [-7.32, 3.22, 17.81], [-5.23, 0.7, 18.97], [-7.32, 7.2, 19.77], [-5.23, 4.68, 20.93], [-7.32, 2.18, 20.99], [-7.32, 6.13, 22.94], [-5.23, 0.73, 22.99], [-7.32, 3.25, 24.15], [-5.23, 4.65, 24.95], [-7.32, 7.17, 26.11], [-5.23, 1.76, 26.17], [-5.25, 5.72, 28.09], [-7.33, 3.18, 28.17], [-5.26, 0.68, 29.33], [-7.35, 7.19, 30.14], [-5.45, 4.48, 31.13], [-7.57, 2.14, 31.33], [-1.04, 5.45, 7.82], [-3.14, 3.26, 7.23], [-1.05, 0.6, 8.45], [-3.14, 7.23, 9.37], [-1.04, 4.53, 10.76], [-3.14, 2.13, 10.52], [-3.14, 6.13, 12.58], [-1.05, 0.73, 12.63], [-3.14, 3.25, 13.79], [-1.05, 4.65, 14.59], [-3.14, 7.17, 15.75], [-1.05, 1.76, 15.81], [-1.05, 5.71, 17.76], [-3.14, 3.22, 17.81], [-1.05, 0.7, 18.97], [-3.14, 7.2, 19.77], [-1.05, 4.68, 20.93], [-3.14, 2.18, 20.99], [-3.14, 6.13, 22.94], [-1.05, 0.73, 22.99], [-3.14, 3.25, 24.15], [-1.05, 4.65, 24.95], [-3.14, 7.17, 26.11], [-1.05, 1.76, 26.17], [-1.05, 5.71, 28.13], [-3.14, 3.22, 28.22], [-1.06, 0.67, 29.35], [-3.15, 7.17, 30.12], [-1.18, 4.48, 31.38], [-3.28, 2.02, 31.38], [-13.59, 5.45, 7.82], [-15.69, 3.26, 7.23], [-13.6, 0.6, 8.45], [-15.69, 7.23, 9.37], [-13.6, 4.53, 10.76], [-15.69, 2.13, 10.52], [-15.69, 6.13, 12.58], [-13.6, 0.73, 12.63], [-15.69, 3.25, 13.79], [-13.6, 4.65, 14.59], [-15.69, 7.17, 15.75], [-13.6, 1.76, 15.81], [-13.6, 5.71, 17.76], [-15.69, 3.22, 17.81], [-13.6, 0.7, 18.97], [-15.69, 7.2, 19.77], [-13.6, 4.68, 20.93], [-15.69, 2.18, 20.99], [-15.69, 6.13, 22.94], [-13.6, 0.73, 22.99], [-15.69, 3.25, 24.15], [-13.6, 4.65, 24.95], [-15.69, 7.17, 26.11], [-13.6, 1.76, 26.17], [-13.57, 5.72, 28.15], [-15.67, 3.26, 28.19], [-13.58, 0.69, 29.31], [-15.69, 7.22, 30.14], [-13.39, 4.69, 31.52], [-15.58, 2.15, 31.31], [-9.86, 3.19, 50.4], [-5.39, 5.3, 49.69], [-10.91, 1.28, 49.66], [-9.65, 7.33, 50.22], [-7.12, 1.23, 48.15], [-8.57, 3.28, 48.19], [-8.53, 7.25, 48.14], [-7.15, 5.35, 47.94], [-9.91, 7.16, 46.17], [-5.75, 1.33, 46.02], [-5.74, 5.26, 46.02], [-9.88, 3.38, 45.99], [-7.14, 5.18, 44.12], [-8.56, 7.24, 44.03], [-8.54, 3.29, 44.02], [-7.13, 1.4, 43.93], [-9.92, 3.22, 42.09], [-5.78, 5.28, 42.0], [-5.75, 1.33, 42.0], [-9.92, 7.34, 41.9], [-7.14, 1.26, 40.07], [-8.56, 3.32, 39.97], [-8.54, 7.27, 39.97], [-7.13, 5.38, 39.88], [-9.85, 7.16, 37.97], [-5.78, 1.33, 37.96], [-5.82, 5.32, 37.89], [-9.91, 3.43, 37.82], [-7.09, 5.22, 35.81], [-8.66, 7.2, 35.67], [-8.57, 3.36, 35.84], [-7.23, 1.41, 35.84], [-9.8, 3.05, 33.83], [-5.45, 5.34, 33.81], [-5.29, 1.41, 34.59], [-10.03, 7.4, 33.48], [-15.43, 3.19, 50.4], [-10.96, 5.3, 49.69], [-16.49, 1.28, 49.66], [-15.23, 7.33, 50.22], [-12.69, 1.23, 48.15], [-14.14, 3.28, 48.19], [-14.11, 7.25, 48.14], [-12.73, 5.35, 47.94], [-15.49, 7.16, 46.17], [-11.33, 1.33, 46.02], [-11.31, 5.26, 46.02], [-15.46, 3.38, 45.99], [-12.71, 5.18, 44.12], [-14.14, 7.24, 44.03], [-14.12, 3.29, 44.02], [-12.71, 1.4, 43.93], [-15.5, 3.22, 42.09], [-11.35, 5.28, 42.0], [-11.33, 1.33, 42.0], [-15.5, 7.34, 41.9], [-12.71, 1.26, 40.07], [-14.14, 3.32, 39.97], [-14.12, 7.27, 39.97], [-12.71, 5.38, 39.88], [-15.43, 7.14, 38.01], [-11.28, 1.32, 38.01], [-11.35, 5.32, 37.9], [-15.5, 3.43, 37.87], [-12.61, 5.22, 35.86], [-14.18, 7.2, 35.76], [-14.06, 3.39, 35.98], [-12.8, 1.4, 35.99], [-15.34, 3.17, 34.05], [-11.32, 5.18, 33.55], [-10.99, 1.24, 34.61], [-15.52, 7.5, 33.57], [-4.28, 3.19, 50.4], [-16.54, 5.3, 49.69], [-5.33, 1.28, 49.66], [-4.07, 7.33, 50.22], [-1.54, 1.23, 48.15], [-2.99, 3.28, 48.19], [-2.96, 7.25, 48.14], [-1.57, 5.35, 47.94], [-4.33, 7.16, 46.17], [-0.17, 1.33, 46.02], [-0.16, 5.26, 46.02], [-4.3, 3.38, 45.99], [-1.56, 5.18, 44.12], [-2.99, 7.24, 44.03], [-2.96, 3.29, 44.02], [-1.56, 1.4, 43.93], [-4.35, 3.22, 42.09], [-0.2, 5.28, 42.0], [-0.18, 1.33, 42.0], [-4.34, 7.34, 41.9], [-1.56, 1.26, 40.07], [-2.99, 3.32, 39.97], [-2.96, 7.27, 39.97], [-1.56, 5.38, 39.88], [-4.35, 7.16, 38.01], [-0.09, 1.31, 38.05], [-0.17, 5.32, 37.94], [-4.39, 3.43, 37.88], [-1.46, 5.25, 35.95], [-3.0, 7.22, 35.86], [-2.88, 3.38, 36.05], [-1.62, 1.41, 36.06], [-4.03, 3.23, 34.04], [-0.03, 5.28, 33.8], [-16.57, 1.33, 34.65], [-4.22, 7.55, 33.61]], "largest_force_eV_per_A": 0.047}, "run_times": ["structure search with the learned potential PET-MAD and D3 (228 atoms): 520 s on 16 vCPUs (AMD EPYC).", "r²SCAN+rVV10 potentials and edges of a bulk crystal in our DFT code, 2 runs (4 to 12 atoms): 5 to 10 s each on 16 vCPUs (AMD EPYC, Intel Xeon).", "HSE06 band edges of a bulk crystal in our DFT code, 2 runs (4 to 12 atoms): 7 to 24 s each on 16 vCPUs (AMD EPYC).", "r²SCAN+rVV10 relaxation of a slab in our DFT code, 3 runs (108 to 228 atoms): 96 to 841 s each on 16 vCPUs (AMD EPYC, Intel Xeon).", "r²SCAN+rVV10 single point of a slab in our DFT code (228 atoms): 295 s on 60 vCPUs (AMD EPYC).", "r²SCAN+rVV10 single point of a slab in our DFT code, 2 runs (108 to 120 atoms): 58 to 270 s each on 16 vCPUs (AMD EPYC)."]}